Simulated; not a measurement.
{"film": "amorphous In–Ga–Zn oxide (In:Ga:Zn = 1:1:2)", "defect": "one H in an oxygen vacancy", "series": "Single H atoms in oxygen vacancies in amorphous In–Ga–Zn oxide (In:Ga:Zn = 1:1:2), from site to site", "method": "Plane-wave PAW DFT in our DFT code, at the one k-point (¼, ¼, ¼) and at the film's own fixed lattice. r²SCAN found the structures, with the middle of a smooth cutoff at 330 eV in the searches and then at 540 eV. HSE06, DD-PBE0 and HISS are single points at those structures, at 510 eV. DD-PBE0 has 1/ε∞ = 0.28 of exact exchange, by the film's calculated ε∞, and HISS is a double range-separated hybrid. An even number of electrons was relaxed without spin, and then tested for a lower magnetic state in r²SCAN, but in the hybrids only at saddles with a narrow gap. \"HSE06, relaxed\" is no single point, but has each structure converged again in HSE06. At each charge DFT relaxed starting structures about the site, and for a full shell that stayed there a learned potential proposed more. The lowest form at the site was taken, which needn't be the lowest in the cell. Where hops were searched, it then settled, step by step, into any lower minimum that it reaches with its electrons kept, either over less than 0.2 eV or, if that minimum is no hop away, by a way no higher than its lowest hop. Values are for the settled form unless they say otherwise. Only forms with the H on metal were searched, and a hydroxyl beside trapped electrons may lie lower. Further electrons count as the defect's if a metal within 4.2 Å of the H has a good share of them, so their trap may be a new bond beside it. Some starts at −1 moved metals or an O by 1 to 3 Å to make room for one, and how fast such a form arises is unknown. The learned potential followed up only the first round of those starts, and only where that gave a new or lower form. A hop moves an O or H by over 1.5 Å to another site, or changes what an H is bonded to. It keeps any trapped electrons at every minimum and saddle on its way, and in r²SCAN has a barrier back of at least 0.15 eV. Its barrier is r²SCAN's highest saddle over the start, with no zero-point energy or correction for images. Where it has several, those within 0.1 eV of that one were tested too, and some lower ones, as where its prefactor is large. Its rate adds the waiting time over any of them that lengthens the wait by a quarter or more in some method. An untested one may still be the slowest. A rate is along that one way, and counts no time in any minimum but the start. A hop's end may fall further. A single hop may be undone, so these aren't the activation energies of diffusion. Climbing-image nudged elastic bands (NEBs) ran towards the likeliest neighbouring minima. A saddle was sought at each hump, and any that converged was relaxed down both sides, until saddles, or NEBs with no hump, joined the two ends, or a few rounds had run. The lowest hops found are given, with each sort of end in turn. Rates are from harmonic transition-state theory with quantum modes and no thermal expansion, times Skodje and Truhlar's tunnelling factor for a parabolic barrier. A prefactor is one saddle's rate divided by exp(−barrier/kT), so it includes the zero-point energy, which the barrier leaves out. Every method's rate has r²SCAN's prefactor, in which any other mode within 15 cm⁻¹ of zero counts as 15. The modes are the whole cell's, at the lower cutoff. Structures and charges are r²SCAN's. In, Ga and Zn count as bonded to O within 2.65, 2.35 and 2.5 Å, and to H within 2.45, 2.2 and 2.25. A bond to O is broken or made if it passes that by 0.15 Å on both sides. Coordinates are in Å from the O, the vacant site, the H or the middle of two H.", "film's_making": "The film is modelled by 8 cubic, periodic and stoichiometric cells of 162 atoms, with no surface and no hydrogen of their own. A learned potential cooled each from a melt, at 30 K/ps from 1,900 to 700 K, at no pressure. Most compositions were cooled more slowly, but those like this one then tend to crystallise. r²SCAN relaxed the cells to zero pressure, though a cube keeps a shear stress of about 1 GPa, and aged them: it put a vacancy (neutral, and +2) or a proton at each O, or a hydride beside each metal atom, relaxed, undid that and relaxed again, and kept any form that was over 0.04 eV lower with no O–O or metal–metal bond. A wider search can still find lower ones. A sputtered or ALD film isn't made so, and its structure may differ.", "known_errors": "At 34 sites r²SCAN's search was repeated with twice the effort and another seed. Of their 50 lowest barriers, 37 stayed within 0.05 eV. The rest moved by a median of 24%, and three several-fold, mostly as the defect began in another form. At the full cutoff and with opposite finite differences, 12 hops' r²SCAN prefactors moved by 0.08 of a decade (root mean square; 20%), but the harmonic approximation itself wasn't tested. Converged again in cells eight times as large, in r²SCAN at the lower cutoff, 61 barriers moved by 0.10 eV (root mean square; 12% of their mean), and most where the defect rearranges the film widely. Nine more had saddles whose filled level lay over r²SCAN's conduction edge or within 0.3 eV of it, and at least four of those ionised. Even with their electrons kept at the defect, the nine fell by 25% on average (17% in HSE06 at those structures), and two by over 75%. At the same structures, 31 r²SCAN barriers differed in VASP by 0.05 eV (root mean square; 6%). Against the RPA at the same structures, 36 barriers of defects with H were on average 12% lower in r²SCAN, and 7 to 8% in HSE06 and DD-PBE0, while HISS's scattered by 12%. For 24 of bare vacancies, the root mean square difference was 5% in HSE06 and DD-PBE0, 10% in r²SCAN and 14% in HISS.", "lab_check": "We found no measured barrier or rate that is known to be this defect's, so these values are unchecked. Models of films' anneals and transistors' drift that were built on like calculations have missed their tests against measurements.", "cell": {"atoms": "In18 Ga18 Zn36 O90", "side_Å": 12.73, "film's_density_g/cm³": 5.67}, "site": "cell 4, site 107 (InZn2), an O that was chosen at random, apart from its cell's others", "charges": [{"charge": "+1", "start": {"vacant_O_site_in_the_perfect_film": {"its_metals_(and_how_many_O_each_has)": "Zn at 1.92 Å (4 O), Zn at 1.95 Å (4 O), In at 2.11 Å (5 O)", "Bader_charge_e": -1.24, "electron's_potential_energy_over_the_mean_at_O_eV": 0.31}, "hydrogen_is": "H on metal", "hydrogen": [{"nearest_O_Å": 2.743, "its_metals": "Zn at 1.67 Å (3 O), Zn at 1.70 Å (4 O)", "Bader_charge_e": -0.42}]}, "search": "36 relaxations at neighbouring places, 21 NEBs and 23 saddles", "ionising": "It can give electrons to the conduction band, as it becomes a hydroxyl. In r²SCAN the lowest such way found has its top 1.44 eV over the start. That is only an upper bound, and has no rate, since the band lies well over its true edge at this k-point.", "hops": [{"hop": "from H on metal to a hydroxyl", "saddles_on_the_way": 1, "H_moves_Å": [2.06], "film's_change": {"furthest_move": "In by 1.15 Å", "move_over_0.5_Å": "1 In, 1 O and 2 Zn", "bonds_broken": "1 In–O and 3 Zn–O", "bonds_made": "2 In–O and 1 Zn–O"}, "saddle": {"its_unstable_mode_moves_most": "H", "hydrogen": [{"nearest_O_Å": 1.421, "next_O_Å": 2.63, "between_those_O_Å": 2.9, "nearest_O's_metals": "Ga at 1.87 Å (4 O), Zn at 2.00 Å (4 O), Zn at 2.01 Å (4 O)", "its_metals": "Zn at 1.80 Å (3 O), In at 2.15 Å (4 O)", "Bader_charge_e": -0.02}], "atoms_within_3.5_Å_of_the_moving_H_xyz": "H 0.00 0.00 0.00; O 1.26 0.44 -0.49; Zn -0.27 -1.57 0.83; In -2.10 0.17 -0.43; Zn 0.42 0.36 -2.32; Zn 1.33 2.01 0.74; O -1.05 1.57 -1.82; Ga 2.56 -0.91 -0.47; O 1.46 -2.36 0.02; O 0.76 -1.54 2.49; O -0.35 -1.35 -2.88; O -1.22 -3.07 0.03", "imaginary_wavenumber_cm⁻¹": 1187}, "end": {"hydrogen_is": "a hydroxyl", "hydrogen": [{"nearest_O_Å": 0.99, "next_O_Å": 2.55, "between_those_O_Å": 2.84, "nearest_O's_metals": "Ga at 1.92 Å (4 O), Zn at 2.12 Å (4 O), Zn at 2.17 Å (4 O)", "Bader_charge_e": 0.5}], "trapped_electrons": {"of_the_highest_filled_level": "In with 4 O has 17% (and gains 0.65 e), Zn with 3 O has 14% (and gains 0.42 e)", "closest_of_those_metals": "In–Zn at 2.71 Å, against 3.27 in the perfect film"}}, "end_over_the_start_eV": {"r²SCAN": 0.65, "HSE06": 0.54, "DD-PBE0": 0.55, "HISS": 0.6, "HSE06, relaxed": 0.54}, "barrier_eV": {"r²SCAN": 1.24, "HSE06": 1.24, "DD-PBE0": 1.26, "HISS": 1.37, "HSE06, relaxed": 1.24}, "barrier's_range_across_methods": {"eV": 0.13, "percent_of_their_mean": 10}, "zero-point_change_eV": -0.04, "rates": {"100 °C": {"prefactor_THz": 33.0, "log10_of_the_rate_per_second": {"r²SCAN": -3.3, "HSE06": -3.2, "DD-PBE0": -3.5, "HISS": -5.0, "HSE06, relaxed": -3.2}, "range_in_decades": 1.8, "H's_rate_over_D's": 3.5}, "250 °C": {"prefactor_THz": 14.0, "log10_of_the_rate_per_second": {"r²SCAN": 1.2, "HSE06": 1.2, "DD-PBE0": 1.0, "HISS": 0.0, "HSE06, relaxed": 1.2}, "range_in_decades": 1.3, "H's_rate_over_D's": 2.1}, "400 °C": {"prefactor_THz": 10.0, "log10_of_the_rate_per_second": {"r²SCAN": 3.7, "HSE06": 3.7, "DD-PBE0": 3.5, "HISS": 2.8, "HSE06, relaxed": 3.8}, "range_in_decades": 1.0, "H's_rate_over_D's": 1.8}}}, {"hop": "from H on metal to a hydroxyl", "saddles_on_the_way": 1, "H_moves_Å": [2.43], "film's_change": {"furthest_move": "In by 1.04 Å", "move_over_0.5_Å": "1 In and 1 O", "bonds_broken": "1 In–O and 2 Zn–O"}, "saddle": {"its_unstable_mode_moves_most": "H", "hydrogen": [{"nearest_O_Å": 1.453, "its_metals": "Zn at 1.72 Å (3 O), Zn at 1.94 Å (3 O)", "Bader_charge_e": 0.02}], "atoms_within_3.5_Å_of_the_moving_H_xyz": "H 0.00 0.00 0.00; O 1.16 -0.54 0.69; Zn -0.27 -0.63 -1.58; Zn -1.93 0.02 0.12; O -1.48 -1.59 1.26; Ga 0.27 -1.59 1.94; Zn 2.37 -1.71 -0.31; O 1.40 -1.67 -1.97; O 1.12 0.99 -2.53; O -1.01 1.73 2.17; O 1.59 2.44 0.62; Zn 2.85 0.88 0.76; Zn 1.32 2.57 -1.38; O -1.23 -2.20 -2.23", "imaginary_wavenumber_cm⁻¹": 1231}, "end": {"hydrogen_is": "a hydroxyl", "hydrogen": [{"nearest_O_Å": 1.012, "next_O_Å": 1.65, "between_those_O_Å": 2.65, "nearest_O's_metals": "Ga at 1.90 Å (4 O), Zn at 2.04 Å (4 O), Zn at 2.19 Å (3 O)", "Bader_charge_e": 0.63}], "trapped_electrons": {"of_the_highest_filled_level": "Zn with 3 O has 16% (and gains 0.43 e), In with 4 O has 15% (and gains 0.56 e), Zn with 3 O has 7% (and gains 0.15 e)", "closest_of_those_metals": "Zn–In at 2.67 Å, against 3.27 in the perfect film"}}, "end_over_the_start_eV": {"r²SCAN": -0.14, "HSE06": -0.31, "DD-PBE0": -0.3, "HISS": -0.31, "HSE06, relaxed": -0.32}, "barrier_eV": {"r²SCAN": 1.25, "HSE06": 1.31, "DD-PBE0": 1.36, "HISS": 1.5, "HSE06, relaxed": 1.31}, "barrier's_range_across_methods": {"eV": 0.25, "percent_of_their_mean": 18}, "zero-point_change_eV": -0.05, "rates": {"100 °C": {"prefactor_THz": 52.0, "log10_of_the_rate_per_second": {"r²SCAN": -3.2, "HSE06": -4.0, "DD-PBE0": -4.6, "HISS": -6.5, "HSE06, relaxed": -4.0}, "range_in_decades": 3.3, "H's_rate_over_D's": 3.5}, "250 °C": {"prefactor_THz": 20.0, "log10_of_the_rate_per_second": {"r²SCAN": 1.2, "HSE06": 0.6, "DD-PBE0": 0.2, "HISS": -1.1, "HSE06, relaxed": 0.7}, "range_in_decades": 2.4, "H's_rate_over_D's": 2.1}, "400 °C": {"prefactor_THz": 14.0, "log10_of_the_rate_per_second": {"r²SCAN": 3.8, "HSE06": 3.3, "DD-PBE0": 3.0, "HISS": 1.9, "HSE06, relaxed": 3.3}, "range_in_decades": 1.8, "H's_rate_over_D's": 1.8}}}, {"hop": "H moves among the metals", "saddles_on_the_way": 2, "H_moves_Å": [3.84], "film's_change": {"furthest_move": "O by 1.78 Å", "move_over_0.5_Å": "5 O, 2 Zn and 1 In", "bonds_broken": "1 In–O and 7 Zn–O", "bonds_made": "2 In–O and 5 Zn–O"}, "saddle": {"its_unstable_mode_moves_most": "H", "hydrogen": [{"nearest_O_Å": 2.25, "its_metals": "Zn at 1.60 Å (2 O), Zn at 1.86 Å (3 O), Zn at 2.18 Å (4 O)", "Bader_charge_e": -0.39}], "atoms_within_3.5_Å_of_the_moving_H_xyz": "H 0.00 0.00 0.00; Zn -0.13 0.63 1.47; Zn -0.60 -1.62 -0.70; Zn 2.11 0.21 -0.53; O 1.19 -1.21 -1.48; O -1.76 1.04 -1.18; O 0.52 -0.85 2.48; O -1.33 2.01 1.88; O 2.87 0.24 1.26; O -1.46 -1.65 -2.58; In -2.88 1.87 0.34", "imaginary_wavenumber_cm⁻¹": 304}, "end": {"hydrogen_is": "H on metal", "hydrogen": [{"nearest_O_Å": 2.471, "its_metals": "Zn at 1.61 Å (3 O), Zn at 1.66 Å (3 O)", "Bader_charge_e": -0.43}]}, "end_over_the_start_eV": {"r²SCAN": 0.5, "HSE06": 0.39, "DD-PBE0": 0.35, "HISS": 0.16, "HSE06, relaxed": 0.38}, "barrier_eV": {"r²SCAN": 1.54, "HSE06": 1.39, "DD-PBE0": 1.34, "HISS": 1.18, "HSE06, relaxed": 1.4}, "barrier's_range_across_methods": {"eV": 0.36, "percent_of_their_mean": 26}, "zero-point_change_eV": 0.07, "rates": {"100 °C": {"prefactor_THz": 0.14, "log10_of_the_rate_per_second": {"r²SCAN": -9.7, "HSE06": -7.7, "DD-PBE0": -6.9, "HISS": -4.8, "HSE06, relaxed": -7.7}, "range_in_decades": 4.9, "H's_rate_over_D's": 1.5}, "250 °C": {"prefactor_THz": 0.19, "log10_of_the_rate_per_second": {"r²SCAN": -3.6, "HSE06": -2.1, "DD-PBE0": -1.6, "HISS": -0.1, "HSE06, relaxed": -2.2}, "range_in_decades": 3.5, "H's_rate_over_D's": 1.4}, "400 °C": {"prefactor_THz": 0.22, "log10_of_the_rate_per_second": {"r²SCAN": -0.2, "HSE06": 0.9, "DD-PBE0": 1.3, "HISS": 2.5, "HSE06, relaxed": 0.9}, "range_in_decades": 2.7, "H's_rate_over_D's": 1.3}}}]}], "note_on_the_runs": "A run of rough relaxations has up to four, with the time of all and the steps of the longest.", "run_times": ["rough r²SCAN relaxations of a search, in our DFT code, 9 runs (162 atoms): 208 to 639 s each on 8 vCPUs (AMD EPYC).", "rough r²SCAN bands, with their saddles and descents, in our DFT code, 21 runs (162 atoms): 105 to 2,331 s each on 8 vCPUs (AMD EPYC).", "r²SCAN saddle search and single point, in our DFT code, 4 runs (162 atoms): 228 to 574 s each on 8 vCPUs (AMD EPYC).", "single points in HSE06, DD-PBE0, HISS, with the search for lower states, in our DFT code, 6 runs (162 atoms): 37 to 54 s each on one H200.", "HSE06 saddle search and single point, in our DFT code, 3 runs (162 atoms): 26 to 40 s each on one H200.", "r²SCAN relaxation and single point, in our DFT code, 3 runs (162 atoms): 157 to 199 s each on 8 vCPUs (AMD EPYC).", "HSE06 relaxation and single point, in our DFT code, 3 runs (162 atoms): 22 to 30 s each on one H200.", "the whole cell's rough r²SCAN force constants, by finite differences, in our DFT code, 4 runs (162 atoms): 170 to 189 s each on one H200."]}